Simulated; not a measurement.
{"series": "Au clusters on bare RuAl(110)", "what_changes": "the number of atoms", "about": "These values are gathered from the members' own records, and the series may have further members that aren't given here. A pair of members is compared in the methods that have both. The methods disagree on it if two put it in opposite orders, each by more than any stated margin, and it's otherwise too close to tell if one is within that margin. Signs are counted likewise. A percentage is null where the mean size is within the margin. Agreement between methods doesn't show that they're right.", "quantities": [{"quantity": "heaped less flat, for the whole cluster (positive if flat is lower), in eV", "methods_and_checks": ["Slab DFT in our DFT code, on the lowest flat and heaped clusters that a search with learned potentials and DFT found. Each semilocal method relaxed those, and any hybrid's or VASP's values are single points. A positive binding is a gain. One that breaks or much stretches a bond of the slab counts as reacted, and is used only where no other was found, or where most clusters react. A cluster is heaped if an atom sits on top of others, or stands over 1.2 Å above one and clearly further from the slab, so an upright one counts. Any other is called flat, and can be tilted, puckered or even three-dimensional. Either may be a saddle. This method missed our own marks against measurements. In r²SCAN+rVV10, dimers' binding on metals had a median error of 47% (0.09 eV; always guessing the measured median gives 34%), too strong in 6 of 14, with the right sign in 10 of 11 changes over 0.1 eV. Lone atoms' binding, nearly all on metals, had a median error of 26% (0.53 eV; always guessing the measured median gives 15%), too strong in 21 of 26, with the right sign in 48 of 62 changes over 0.1 eV. Whether the flat cluster of six is the lower gave the observed wetting in 50 of 59 pairs, and wrongly said 'wets' in 9 and 'does not wet' in 0, while guessing that metals alone are wetted gets 50. No nitride, silica or passivated face was among these. The search can miss a form's lowest cluster, and the slab, its mesh or a sheet's cell can be too small. A search of twice the effort from another seed, on 25 random pairs whose surface mostly stays intact, ended over 0.1 eV lower for 8 of 129 structures and as much higher for 1 (by at most 1.2 eV, or 11% of that one's binding against free atoms). It found 6 forms that the first hadn't, and missed 3. With a denser mesh (and a metal one layer thicker) or a wider sheet, the binding per atom of 12 clusters of four against free atoms moved by at most 0.09 eV (2%). Heaped less flat moved by at most 0.11 eV (10% of its mean size), but for one case whose new search missed the lowest heap, by 2.0 eV."], "members": [{"member": "2 atoms", "note": "In r²SCAN+rVV10 its lone adatom is another, from a wider search. Its own record lists doubts.", "PBEsol": 1.71, "r²SCAN+rVV10": 1.75, "RPBE": 1.14}, {"member": "3 atoms", "note": "In r²SCAN+rVV10 its lone adatom is another, from a wider search. Its own record lists doubts.", "PBEsol": 0.97, "r²SCAN+rVV10": 1.05, "RPBE": 0.65}, {"member": "4 atoms", "note": "In r²SCAN+rVV10 its lone adatom is another, from a wider search. Its own record lists doubts.", "PBEsol": 0.75, "r²SCAN+rVV10": 0.73, "RPBE": 0.43}, {"member": "5 atoms", "note": "In r²SCAN+rVV10 its lone adatom is another, from a wider search. Its own record lists doubts.", "PBEsol": 0.29, "r²SCAN+rVV10": 0.39, "RPBE": 0.16}, {"member": "6 atoms", "note": "In r²SCAN+rVV10 its lone adatom is another, from a wider search. Its own record lists doubts.", "PBEsol": 0.22, "r²SCAN+rVV10": 0.44, "RPBE": 0.18}], "agreement": {"margin": 0.05, "all methods": {"on_each_member's_sign": {"agree": 5, "disagree": 0}, "on_each_pair's_order": {"agree": 9, "disagree": 0, "too_close_to_tell": 1}}, "r²SCAN+rVV10 against PBEsol": {"on_each_member's_sign": {"agree": 5, "disagree": 0}, "on_each_pair's_order": {"agree": 9, "disagree": 0, "too_close_to_tell": 1}, "mean_difference": 0.084, "mean_absolute_difference_as_percent_of_the_mean_size": 11.7, "mean_absolute_difference_in_changes_between_members_as_percent_of_their_mean_size": 14.8}, "RPBE against PBEsol": {"on_each_member's_sign": {"agree": 5, "disagree": 0}, "on_each_pair's_order": {"agree": 9, "disagree": 0, "too_close_to_tell": 1}, "mean_difference": -0.276, "mean_absolute_difference_as_percent_of_the_mean_size": 35.0, "mean_absolute_difference_in_changes_between_members_as_percent_of_their_mean_size": 34.2}}}, {"quantity": "binding of the last atom, against a lone adatom, in eV", "methods_and_checks": ["Slab DFT in our DFT code, on the lowest flat and heaped clusters that a search with learned potentials and DFT found. Each semilocal method relaxed those, and any hybrid's or VASP's values are single points. A positive binding is a gain. One that breaks or much stretches a bond of the slab counts as reacted, and is used only where no other was found, or where most clusters react. A cluster is heaped if an atom sits on top of others, or stands over 1.2 Å above one and clearly further from the slab, so an upright one counts. Any other is called flat, and can be tilted, puckered or even three-dimensional. Either may be a saddle. This method missed our own marks against measurements. In r²SCAN+rVV10, dimers' binding on metals had a median error of 47% (0.09 eV; always guessing the measured median gives 34%), too strong in 6 of 14, with the right sign in 10 of 11 changes over 0.1 eV. Lone atoms' binding, nearly all on metals, had a median error of 26% (0.53 eV; always guessing the measured median gives 15%), too strong in 21 of 26, with the right sign in 48 of 62 changes over 0.1 eV. Whether the flat cluster of six is the lower gave the observed wetting in 50 of 59 pairs, and wrongly said 'wets' in 9 and 'does not wet' in 0, while guessing that metals alone are wetted gets 50. No nitride, silica or passivated face was among these. The search can miss a form's lowest cluster, and the slab, its mesh or a sheet's cell can be too small. A search of twice the effort from another seed, on 25 random pairs whose surface mostly stays intact, ended over 0.1 eV lower for 8 of 129 structures and as much higher for 1 (by at most 1.2 eV, or 11% of that one's binding against free atoms). It found 6 forms that the first hadn't, and missed 3. With a denser mesh (and a metal one layer thicker) or a wider sheet, the binding per atom of 12 clusters of four against free atoms moved by at most 0.09 eV (2%). Heaped less flat moved by at most 0.11 eV (10% of its mean size), but for one case whose new search missed the lowest heap, by 2.0 eV."], "members": [{"member": "2 atoms", "note": "In r²SCAN+rVV10 its lone adatom is another, from a wider search. Its own record lists doubts.", "PBEsol": 0.21, "r²SCAN+rVV10": 0.1, "RPBE": 0.06}, {"member": "3 atoms", "note": "In r²SCAN+rVV10 its lone adatom is another, from a wider search. Its own record lists doubts.", "PBEsol": 0.26, "r²SCAN+rVV10": 0.27, "RPBE": 0.13}, {"member": "4 atoms", "note": "In r²SCAN+rVV10 its lone adatom is another, from a wider search. Its own record lists doubts.", "PBEsol": 0.47, "r²SCAN+rVV10": 0.36, "RPBE": 0.09}, {"member": "5 atoms", "note": "In r²SCAN+rVV10 its lone adatom is another, from a wider search. Its own record lists doubts.", "PBEsol": 0.29, "r²SCAN+rVV10": 0.33, "RPBE": 0.05}, {"member": "6 atoms", "note": "In r²SCAN+rVV10 its lone adatom is another, from a wider search. Its own record lists doubts.", "PBEsol": 0.27, "r²SCAN+rVV10": 0.37, "RPBE": 0.03}], "agreement": {"margin": 0.05, "all methods": {"on_each_member's_sign": {"agree": 3, "disagree": 0, "too_close_to_tell": 2}, "on_each_pair's_order": {"agree": 0, "disagree": 2, "too_close_to_tell": 8}}, "r²SCAN+rVV10 against PBEsol": {"on_each_member's_sign": {"agree": 5, "disagree": 0}, "on_each_pair's_order": {"agree": 4, "disagree": 0, "too_close_to_tell": 6}, "mean_difference": -0.014, "mean_absolute_difference_as_percent_of_the_mean_size": 24.7, "mean_absolute_difference_in_changes_between_members_as_percent_of_their_mean_size": 103.6}, "RPBE against PBEsol": {"on_each_member's_sign": {"agree": 3, "disagree": 0, "too_close_to_tell": 2}, "on_each_pair's_order": {"agree": 1, "disagree": 0, "too_close_to_tell": 9}, "mean_difference": -0.228, "mean_absolute_difference_as_percent_of_the_mean_size": 76.0, "mean_absolute_difference_in_changes_between_members_as_percent_of_their_mean_size": 107.3}}}, {"quantity": "energy per atom over the bulk metal, in eV", "methods_and_checks": ["Slab DFT in our DFT code, on the lowest flat and heaped clusters that a search with learned potentials and DFT found. Each semilocal method relaxed those, and any hybrid's or VASP's values are single points. A positive binding is a gain. One that breaks or much stretches a bond of the slab counts as reacted, and is used only where no other was found, or where most clusters react. A cluster is heaped if an atom sits on top of others, or stands over 1.2 Å above one and clearly further from the slab, so an upright one counts. Any other is called flat, and can be tilted, puckered or even three-dimensional. Either may be a saddle. This method missed our own marks against measurements. In r²SCAN+rVV10, dimers' binding on metals had a median error of 47% (0.09 eV; always guessing the measured median gives 34%), too strong in 6 of 14, with the right sign in 10 of 11 changes over 0.1 eV. Lone atoms' binding, nearly all on metals, had a median error of 26% (0.53 eV; always guessing the measured median gives 15%), too strong in 21 of 26, with the right sign in 48 of 62 changes over 0.1 eV. Whether the flat cluster of six is the lower gave the observed wetting in 50 of 59 pairs, and wrongly said 'wets' in 9 and 'does not wet' in 0, while guessing that metals alone are wetted gets 50. No nitride, silica or passivated face was among these. The search can miss a form's lowest cluster, and the slab, its mesh or a sheet's cell can be too small. A search of twice the effort from another seed, on 25 random pairs whose surface mostly stays intact, ended over 0.1 eV lower for 8 of 129 structures and as much higher for 1 (by at most 1.2 eV, or 11% of that one's binding against free atoms). It found 6 forms that the first hadn't, and missed 3. With a denser mesh (and a metal one layer thicker) or a wider sheet, the binding per atom of 12 clusters of four against free atoms moved by at most 0.09 eV (2%). Heaped less flat moved by at most 0.11 eV (10% of its mean size), but for one case whose new search missed the lowest heap, by 2.0 eV."], "members": [{"member": "2 atoms", "note": "In r²SCAN+rVV10 its lone adatom is another, from a wider search. Its own record lists doubts.", "PBEsol": 0.01, "r²SCAN+rVV10": 0.1, "RPBE": -0.26}, {"member": "3 atoms", "note": "In r²SCAN+rVV10 its lone adatom is another, from a wider search. Its own record lists doubts.", "PBEsol": -0.04, "r²SCAN+rVV10": 0.02, "RPBE": -0.29}, {"member": "4 atoms", "note": "In r²SCAN+rVV10 its lone adatom is another, from a wider search. Its own record lists doubts.", "PBEsol": -0.12, "r²SCAN+rVV10": -0.04, "RPBE": -0.3}, {"member": "5 atoms", "note": "In r²SCAN+rVV10 its lone adatom is another, from a wider search. Its own record lists doubts.", "PBEsol": -0.13, "r²SCAN+rVV10": -0.07, "RPBE": -0.29}, {"member": "6 atoms", "note": "In r²SCAN+rVV10 its lone adatom is another, from a wider search. Its own record lists doubts.", "PBEsol": -0.14, "r²SCAN+rVV10": -0.09, "RPBE": -0.29}], "agreement": {"margin": 0.04, "all methods": {"on_each_member's_sign": {"agree": 2, "disagree": 1, "too_close_to_tell": 2}, "on_each_pair's_order": {"agree": 0, "disagree": 0, "too_close_to_tell": 10}}, "r²SCAN+rVV10 against PBEsol": {"on_each_member's_sign": {"agree": 2, "disagree": 0, "too_close_to_tell": 3}, "on_each_pair's_order": {"agree": 7, "disagree": 0, "too_close_to_tell": 3}, "mean_difference": 0.068, "mean_absolute_difference_as_percent_of_the_mean_size": 77.3, "mean_absolute_difference_in_changes_between_members_as_percent_of_their_mean_size": 25.6}, "RPBE against PBEsol": {"on_each_member's_sign": {"agree": 3, "disagree": 0, "too_close_to_tell": 2}, "on_each_pair's_order": {"agree": 0, "disagree": 0, "too_close_to_tell": 10}, "mean_difference": -0.202, "mean_absolute_difference_as_percent_of_the_mean_size": 229.5, "mean_absolute_difference_in_changes_between_members_as_percent_of_their_mean_size": 84.6}}}]}